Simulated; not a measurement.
{"material": "Fm-3m Pd(100) on P6₃/m Si₃N₄(10-10)", "family": "metals on semiconductors and insulators", "design": {"substrate": "Si3N4", "film": "Pd", "fit": 1}, "method": "One abrupt interface between two stoichiometric slabs in vacuum, at 0 K, with the film strained to the substrate. Indices are on the axes of each space group's standard setting. Each crystal was relaxed beforehand in r²SCAN+rVV10 in VASP. The learned potential PET-MAD ranked its faces and endings, and with D3 chose the arrangement, and but for magnetic metals and some other magnets set the film's thinning and inner displacements and each slab's far face, which DFT holds as they are. r²SCAN+rVV10 in our DFT code (PAW, 480 eV, dipole correction) relaxed up to 6 Å on each side of the interface, and the same atoms of each slab alone, for up to three pairs of endings. The values are those of the pair with the highest work of separation less the cost of its two cuts, which is the potential's less what the bare slabs gain in DFT. Band edges are those of the unstrained bulk crystals in HSE06, plus any spin–orbit shift from r²SCAN in VASP, lined up by the atoms' potentials in each slab's middle, and followed to the interface along any field there.", "check_against_measurements": {"summary": "The barriers were compared with published measurements on 249 pairs, whatever face was measured and with a pair's two barriers related by its measured gap, and were 0.45 eV off for electrons and 0.53 for holes (root mean square), with the largest misses on wide gaps. Their differences between two substrates under one metal beat predicting none, though for electrons only narrowly without the gaps of over 5 eV, but those between two metals on one substrate didn't: they were 0.44 eV off against 0.38, though 70% of those measured at 0.2 eV or more had the right sign. The works were compared with those of 62 pairs, mostly from liquid drops on ceramics or glass and then raised by 28% (the median by which the solid metals' calculated surface energies exceed their liquids' measured surface tensions), and were 0.76 J/m² too high on average, most of all on nitrides, SiC and diamond, and their differences were worse than predicting none (1.04 against 0.54 J/m²). The dipole is unchecked. Where two metals' barriers were calculated to differ by 0.65 eV or more, the measured difference was typically a third of that, so a ranking of metals is the calculation's, and may not hold in real contacts. The 25 electron barriers that were calculated at 0.6 eV or less, with 1.5 eV or more for holes, were 0.5 eV too low on average. About a fifth of the library was added after this comparison: most of its magnets, ordered alloys and semimetals, every crystal of over 24 atoms, and those with Pr, Nd or a noble gas. Eleven electron barriers with those metals, seven of them Cr's, were then 0.77 eV off, or 0.43 without Cr on BN, which was 2.2 eV too low. Three more were stopped unfinished.", "properties": {"electron barrier": {"bar": "missed, with an error in a change of substrate of 0.63 eV, against a bar of 0.40 and 1.31 for predicting no change", "least_change_taken_as_resolved": "0.65 eV"}, "hole barrier": {"bar": "missed, with an error in a change of substrate of 0.80 eV, against a bar of 0.40 and 1.71 for predicting no change", "least_change_taken_as_resolved": "0.8 eV"}}, "failed": {"a barrier's change between two metals on one substrate": "an error of 0.44 eV, against a bar of 0.40 and 0.38 for predicting no change", "work of separation": "an error in a change of 1.04 J/m², against a bar of 0.45 and 0.54 for predicting no change"}}, "known_limit": "Against measurements of liquid metals on crystals with a gap, this method's works of separation did worse than predicting no change. They are those of ideal, clean faces, and can be many times the measured ones, above all on diamond, SiC and nitrides.", "warnings": ["Nothing tests how far the two crystals would react in time, or whether this interface could be grown. Other faces, endings or oxygen contents can give very different values."], "caution": "Some of these results are doubtful; see the notes after them.", "substrate": {"formula": "Si3N4", "space_group": "P6_3/m", "lattice_lengths_A": [7.597, 7.597, 2.903], "face": "(10-10)", "cells_in_the_ending": 1, "outer_planes_before_relaxing": "Si, N₃ at 0.6 Å, Si at 1.1 Å, Si at 1.5 Å", "on_the_relaxed_bare_face": "each element's outermost atom lies at a depth of 0.0 Å for N and 0.5 Å for Si", "hse06_gap_eV": 5.79, "r2scan_rvv10_gap_without_spin_orbit_coupling_eV": 4.97, "spin_orbit_coupling_included": false, "bare_ionisation_energy_eV": 8.13, "bare_electron_affinity_eV": 2.34}, "film": {"formula": "Pd", "space_group": "Fm-3m", "lattice_lengths_A": [3.897, 3.897, 3.897], "face": "(100)", "cells_in_the_ending": 1, "outer_planes_before_relaxing": "Pd, Pd at 1.9 Å", "note": "The lattice lengths are the unstrained crystal's, and the bare levels the strained film's.", "bare_work_function_eV": 5.19}, "fit": "9 cells of Pd(100) on 3 of Si₃N₄(10-10), with [011] along [1-213], in 66.2 Å² and 180 atoms; the film is strained by +0.8% and −4.0% in the plane and +2.6% along its normal", "values": {"electron_barrier_eV": 4.17, "hole_barrier_eV": 1.62, "work_of_separation_J_per_m2": 2.68, "shortest_distance_across_A": 2.04, "interface_dipole_eV": -1.31}, "standard_errors": {"electron_barrier_eV": 0.06, "hole_barrier_eV": 0.06, "interface_dipole_eV": 0.06}, "definitions": {"electron_barrier_eV": "The substrate's conduction edge less the Fermi level.", "hole_barrier_eV": "The Fermi level less the substrate's valence edge.", "work_of_separation_J_per_m2": "The energy to part the interface into two relaxed slabs, with the film still strained.", "shortest_distance_across_A": "The shortest distance between an atom of the substrate and one of the film.", "interface_dipole_eV": "How far joining raises the film's levels against the substrate's, from where a common vacuum level puts them.", "standard_errors": "Rough allowances for tied endings, a field in a slab, charge in r²SCAN's bands or a semimetal's gap on the k-mesh. They aren't statistical, and leave out the method's own error."}, "search": ["the learned potential PET-MAD, with D3's dispersion, relaxed 32 placings, and has a work of separation of 2.80 J/m² for this one", "Si₃N₄ ends, before relaxing and in one cell of its face, in Si, N₃ at 0.6 Å, Si at 1.1 Å, Si at 1.5 Å"], "other_endings": [], "bonding": "shortest distance across 2.04 Å (Pd–N, the film's atom first); contacts within 1.17 times their covalent radii and 0.7 Å of both atoms' shortest: Pd–N 9.1 per nm² at 2.04–2.43 Å, Pd–Si 7.6 per nm² at 2.24–2.45 Å", "structure": {"cell_A": [[2.903, 7.597, 0.0], [-8.708, 0.0, 0.0], [0.0, 0.0, 43.2]], "symbols": "Si N N N Si Si N N Si Si N N N Si Si N N N Si Si N N Si Si N N N Si Si N N N Si Si N N Si Si N N N Si Si N N N Si Si N N Si Si N N N Si Si N N N Si Si N N Si Si N N N Si Si N N N Si Si N N Si Si N N N Si Si N N N Si Si N N Si Si N N N Si Si N N N Si Si N N Si Si N N N Si Si N N N Si Si N N Si Si N N N Si Pd Pd Pd Pd Pd Pd Pd Pd Pd Pd Pd Pd Pd Pd Pd Pd Pd Pd Pd Pd Pd Pd Pd Pd Pd Pd Pd Pd Pd Pd Pd Pd Pd Pd Pd Pd Pd Pd Pd Pd Pd Pd Pd Pd Pd Pd Pd Pd Pd Pd Pd Pd Pd Pd", "substrate_atoms": 126, "positions_from_the_learned_potential_A": [[-5.08, 7.37, 6.88], [-3.63, 3.79, 6.7], [-3.63, 6.57, 6.82], [-5.08, 1.39, 7.0], [-3.63, 2.33, 7.4], [-3.63, 5.01, 7.77], [-5.08, 5.27, 8.73], [-3.63, 2.35, 9.16], [-5.08, 2.41, 10.1], [-5.08, 5.4, 10.46], [-3.63, 6.23, 10.91], [-5.08, 1.01, 11.12], [-5.08, 3.8, 11.13], [-3.63, 0.22, 11.61], [-5.08, 3.58, 12.85], [-3.63, 7.6, 13.33], [-3.63, 2.78, 13.35], [-5.08, 5.17, 13.55], [-3.63, 6.0, 14.0], [-3.63, 1.38, 14.37], [-5.08, 1.41, 15.32], [-3.63, 6.19, 15.72], [-5.08, 6.22, 16.67], [-5.08, 1.59, 17.04], [-3.63, 2.43, 17.49], [-5.08, 4.82, 17.69], [-5.08, 0.0, 17.71], [-3.63, 4.01, 18.19], [-5.08, 7.38, 19.43], [-3.63, 3.81, 19.9], [-3.63, 6.58, 19.95], [-5.07, 1.38, 20.08], [-3.62, 2.21, 20.54], [-3.63, 5.18, 20.97], [-5.08, 5.21, 21.93], [-3.62, 2.37, 22.25], [-5.06, 2.38, 23.2], [-5.08, 5.21, 23.67], [-3.62, 6.07, 24.14], [-5.06, 0.85, 24.04], [-5.04, 3.66, 24.29], [-3.61, 0.12, 24.63], [-2.18, 7.37, 6.88], [-0.72, 3.79, 6.7], [-0.73, 6.57, 6.82], [-2.18, 1.39, 7.0], [-0.73, 2.33, 7.4], [-0.73, 5.01, 7.77], [-2.18, 5.27, 8.73], [-0.73, 2.35, 9.16], [-2.18, 2.41, 10.1], [-2.18, 5.4, 10.46], [-0.73, 6.23, 10.91], [-2.18, 1.01, 11.12], [-2.18, 3.8, 11.13], [-0.73, 0.22, 11.61], [-2.18, 3.58, 12.85], [-0.73, 7.6, 13.33], [-0.73, 2.78, 13.35], [-2.18, 5.17, 13.55], [-0.73, 6.0, 14.0], [-0.73, 1.38, 14.37], [-2.18, 1.41, 15.32], [-0.73, 6.19, 15.72], [-2.18, 6.22, 16.67], [-2.18, 1.59, 17.04], [-0.73, 2.43, 17.49], [-2.18, 4.82, 17.69], [-2.18, 0.0, 17.71], [-0.73, 4.01, 18.19], [-2.18, 7.38, 19.43], [-0.73, 3.82, 19.9], [-0.72, 6.58, 19.96], [-2.17, 1.39, 20.07], [-0.72, 2.21, 20.53], [-0.73, 5.17, 20.98], [-2.18, 5.2, 21.93], [-0.73, 2.38, 22.23], [-2.17, 2.36, 23.19], [-2.18, 5.19, 23.68], [-0.72, 6.04, 24.17], [-2.17, 0.81, 23.98], [-2.16, 3.63, 24.3], [-0.71, 0.1, 24.55], [0.72, 7.37, 6.88], [-6.53, 3.79, 6.7], [2.18, 6.57, 6.82], [-7.98, 1.39, 7.0], [-6.53, 2.33, 7.4], [-6.53, 5.01, 7.77], [0.73, 5.27, 8.73], [-6.53, 2.35, 9.16], [0.73, 2.41, 10.1], [0.72, 5.4, 10.46], [2.18, 6.23, 10.91], [-7.98, 1.01, 11.12], [0.73, 3.8, 11.13], [-6.53, 0.22, 11.61], [0.73, 3.58, 12.85], [2.18, 7.6, 13.33], [-6.53, 2.78, 13.35], [0.73, 5.17, 13.55], [2.18, 6.0, 14.0], [-6.53, 1.38, 14.37], [-7.98, 1.41, 15.32], [2.18, 6.19, 15.72], [0.73, 6.22, 16.67], [-7.98, 1.59, 17.04], [-6.53, 2.43, 17.49], [0.73, 4.82, 17.69], [-7.98, 0.0, 17.71], [-6.53, 4.01, 18.19], [0.73, 7.38, 19.43], [-6.53, 3.82, 19.9], [2.17, 6.58, 19.95], [-7.97, 1.38, 20.09], [-6.52, 2.21, 20.54], [-6.54, 5.17, 20.98], [0.72, 5.18, 21.95], [-6.51, 2.38, 22.25], [0.73, 2.35, 23.16], [0.72, 5.14, 23.71], [2.16, 6.01, 24.19], [-7.98, 0.78, 23.9], [0.72, 3.57, 24.31], [-6.55, 0.15, 24.58], [-0.19, 4.39, 36.5], [1.58, 5.24, 34.53], [-0.19, 4.4, 32.54], [1.6, 5.26, 30.54], [-0.15, 4.47, 28.5], [1.78, 5.43, 26.5], [-2.77, 5.24, 36.5], [-1.0, 6.08, 34.53], [-2.77, 5.24, 32.54], [-0.97, 6.08, 30.55], [-2.74, 5.13, 28.55], [-1.02, 6.11, 26.48], [-5.35, 6.08, 36.5], [-3.58, 6.93, 34.53], [-5.35, 6.09, 32.54], [-3.57, 6.9, 30.55], [-5.3, 6.05, 28.62], [-3.87, 6.3, 26.43], [-1.16, 1.86, 36.5], [0.61, 2.71, 34.53], [-1.15, 1.87, 32.54], [0.62, 2.76, 30.55], [-1.19, 2.04, 28.55], [0.6, 3.0, 26.31], [-3.74, 2.71, 36.5], [-1.97, 3.55, 34.53], [-3.73, 2.71, 32.54], [-1.96, 3.56, 30.58], [-3.82, 2.7, 28.58], [-2.05, 3.56, 26.35], [-6.32, 3.55, 36.5], [-4.55, 4.39, 34.53], [-6.32, 3.56, 32.54], [-4.55, 4.37, 30.56], [-6.36, 3.55, 28.48], [-4.73, 3.72, 26.31], [0.78, 6.93, 36.5], [-0.35, 0.17, 34.53], [0.78, 6.93, 32.54], [-0.35, 0.22, 30.54], [0.81, 6.97, 28.58], [-0.3, 0.37, 26.72], [-4.71, 0.17, 36.5], [-2.93, 1.02, 34.53], [-4.7, 0.18, 32.54], [-2.93, 1.03, 30.54], [-4.73, 0.07, 28.57], [-3.0, 1.07, 26.65], [-7.29, 1.02, 36.5], [-5.51, 1.86, 34.53], [-7.28, 1.02, 32.54], [-5.52, 1.85, 30.55], [-7.31, 1.04, 28.62], [-5.85, 1.36, 26.49]], "relaxed_positions_A": [[-5.08, 7.37, 6.88], [-3.63, 3.79, 6.7], [-3.63, 6.57, 6.82], [-5.08, 1.39, 7.0], [-3.63, 2.33, 7.4], [-3.63, 5.01, 7.77], [-5.08, 5.27, 8.73], [-3.63, 2.35, 9.16], [-5.08, 2.41, 10.1], [-5.08, 5.4, 10.46], [-3.63, 6.23, 10.91], [-5.08, 1.01, 11.12], [-5.08, 3.8, 11.13], [-3.63, 0.22, 11.61], [-5.08, 3.58, 12.85], [-3.63, 7.6, 13.33], [-3.63, 2.78, 13.35], [-5.08, 5.17, 13.55], [-3.63, 6.0, 14.0], [-3.63, 1.38, 14.37], [-5.08, 1.41, 15.32], [-3.63, 6.19, 15.72], [-5.08, 6.22, 16.67], [-5.08, 1.59, 17.04], [-3.63, 2.43, 17.49], [-5.08, 4.82, 17.69], [-5.08, 0.0, 17.71], [-3.63, 4.01, 18.19], [-5.08, 7.38, 19.43], [-3.63, 3.81, 19.91], [-3.63, 6.58, 19.94], [-5.08, 1.38, 20.08], [-3.63, 2.21, 20.54], [-3.63, 5.18, 20.97], [-5.09, 5.22, 21.93], [-3.62, 2.37, 22.25], [-5.07, 2.38, 23.21], [-5.08, 5.22, 23.67], [-3.63, 6.07, 24.16], [-5.07, 0.85, 24.06], [-5.05, 3.67, 24.29], [-3.62, 0.13, 24.68], [-2.18, 7.37, 6.88], [-0.72, 3.79, 6.7], [-0.73, 6.57, 6.82], [-2.18, 1.39, 7.0], [-0.73, 2.33, 7.4], [-0.73, 5.01, 7.77], [-2.18, 5.27, 8.73], [-0.73, 2.35, 9.16], [-2.18, 2.41, 10.1], [-2.18, 5.4, 10.46], [-0.73, 6.23, 10.91], [-2.18, 1.01, 11.12], [-2.18, 3.8, 11.13], [-0.73, 0.22, 11.61], [-2.18, 3.58, 12.85], [-0.73, 7.6, 13.33], [-0.73, 2.78, 13.35], [-2.18, 5.17, 13.55], [-0.73, 6.0, 14.0], [-0.73, 1.38, 14.37], [-2.18, 1.41, 15.32], [-0.73, 6.19, 15.72], [-2.18, 6.22, 16.67], [-2.18, 1.59, 17.04], [-0.73, 2.43, 17.49], [-2.18, 4.82, 17.69], [-2.18, 0.0, 17.71], [-0.73, 4.01, 18.19], [-2.18, 7.38, 19.43], [-0.73, 3.81, 19.9], [-0.72, 6.58, 19.95], [-2.18, 1.38, 20.08], [-0.73, 2.21, 20.54], [-0.73, 5.17, 20.98], [-2.18, 5.21, 21.94], [-0.73, 2.38, 22.24], [-2.17, 2.36, 23.2], [-2.18, 5.21, 23.69], [-0.73, 6.05, 24.19], [-2.17, 0.81, 23.99], [-2.16, 3.64, 24.31], [-0.72, 0.11, 24.58], [0.72, 7.37, 6.88], [-6.53, 3.79, 6.7], [2.18, 6.57, 6.82], [-7.98, 1.39, 7.0], [-6.53, 2.33, 7.4], [-6.53, 5.01, 7.77], [0.73, 5.27, 8.73], [-6.53, 2.35, 9.16], [0.73, 2.41, 10.1], [0.72, 5.4, 10.46], [2.18, 6.23, 10.91], [-7.98, 1.01, 11.12], [0.73, 3.8, 11.13], [-6.53, 0.22, 11.61], [0.73, 3.58, 12.85], [2.18, 7.6, 13.33], [-6.53, 2.78, 13.35], [0.73, 5.17, 13.55], [2.18, 6.0, 14.0], [-6.53, 1.38, 14.37], [-7.98, 1.41, 15.32], [2.18, 6.19, 15.72], [0.73, 6.22, 16.67], [-7.98, 1.59, 17.04], [-6.53, 2.43, 17.49], [0.73, 4.82, 17.69], [-7.98, 0.0, 17.71], [-6.53, 4.01, 18.19], [0.73, 7.38, 19.43], [-6.53, 3.82, 19.91], [2.17, 6.58, 19.95], [-7.98, 1.38, 20.08], [-6.52, 2.21, 20.54], [-6.54, 5.18, 20.98], [0.72, 5.18, 21.96], [-6.51, 2.38, 22.25], [0.73, 2.35, 23.18], [0.71, 5.16, 23.72], [2.15, 6.02, 24.2], [-7.99, 0.79, 23.93], [0.73, 3.59, 24.33], [-6.55, 0.15, 24.62], [-0.18, 4.4, 36.55], [1.59, 5.25, 34.58], [-0.18, 4.41, 32.59], [1.6, 5.25, 30.59], [-0.14, 4.45, 28.53], [1.85, 5.37, 26.52], [-2.76, 5.25, 36.55], [-0.99, 6.09, 34.58], [-2.76, 5.25, 32.59], [-0.97, 6.09, 30.61], [-2.72, 5.16, 28.6], [-0.96, 6.13, 26.52], [-5.34, 6.09, 36.55], [-3.57, 6.93, 34.58], [-5.34, 6.09, 32.59], [-3.56, 6.91, 30.61], [-5.29, 6.04, 28.67], [-3.83, 6.3, 26.46], [-1.15, 1.87, 36.55], [0.62, 2.71, 34.58], [-1.14, 1.87, 32.59], [0.64, 2.75, 30.61], [-1.17, 2.03, 28.58], [0.6, 2.98, 26.32], [-3.73, 2.71, 36.55], [-1.96, 3.56, 34.58], [-3.72, 2.72, 32.59], [-1.94, 3.57, 30.63], [-3.79, 2.73, 28.6], [-2.01, 3.58, 26.35], [-6.31, 3.56, 36.55], [-4.54, 4.4, 34.58], [-6.3, 3.56, 32.59], [-4.54, 4.37, 30.62], [-6.34, 3.56, 28.51], [-4.66, 3.68, 26.29], [0.79, 6.93, 36.55], [-0.34, 0.18, 34.58], [0.79, 6.94, 32.59], [-0.35, 0.22, 30.58], [0.8, 6.95, 28.61], [-0.29, 0.32, 26.77], [-4.7, 0.18, 36.55], [-2.92, 1.02, 34.58], [-4.69, 0.19, 32.59], [-2.93, 1.04, 30.58], [-4.73, 0.1, 28.61], [-2.97, 1.08, 26.7], [-7.28, 1.02, 36.55], [-5.5, 1.87, 34.58], [-7.27, 1.03, 32.59], [-5.51, 1.87, 30.59], [-7.3, 1.05, 28.66], [-5.86, 1.37, 26.51]], "largest_force_eV_per_A": 0.015}, "notes_on_the_results": {"warnings": ["The slab of Si₃N₄ carries a field, by which its levels are put 0.41 eV higher at the interface than in its middle. The values are less sure for that.", "Alone, the slab of Si₃N₄ has states deep in its gap, as a face that isn't fully reconstructed does. Its bare levels, the dipole and the work may therefore be far from a real surface's, and so may the line-up where the crystals hardly bond."]}, "run_times": ["structure search with the learned potential PET-MAD and D3 (180 atoms): 801 s on 16 vCPUs (AMD EPYC).", "r²SCAN+rVV10 potentials and edges of a bulk crystal in our DFT code (14 atoms): 7 s on 16 vCPUs (AMD EPYC).", "HSE06 band edges of a bulk crystal in our DFT code (14 atoms): 12 s on 16 vCPUs (AMD EPYC).", "r²SCAN+rVV10 relaxation of a slab in our DFT code, 3 runs (54 to 180 atoms): 45 to 768 s each on 16 vCPUs (AMD EPYC).", "r²SCAN+rVV10 single point of a slab in our DFT code, 3 runs (54 to 180 atoms): 54 to 363 s each on 16 vCPUs (AMD EPYC)."]}